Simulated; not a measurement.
{"property": "local vibrational modes of a defect", "host": "wurtzite AlN", "formula": "AlN", "defect": "Ga on a site of Al paired with an interstitial H", "symbol": "Ga_Al–H_i", "charge": "+1", "space_group_of_the_host": "P6_3mc", "series": ["Local modes of an interstitial H paired with another defect, in wurtzite AlN", "Local modes of Ga_Al–H_i in wurtzite AlN, by charge", "Local modes of Ga_Al–H_i(+1) across hosts"], "method": "Every value is calculated by DFT, and not measured, in the plane-wave PAW program VASP 6.6.1, and is in the meta-GGA r²SCAN unless it's under another method's name. The cell has 72 sites, on the lattice of r²SCAN in our DFT code, with one mean-value k-point, a cutoff of 500 eV and the PAW files Al, Ga_d_GW, H_GW and N_GW_new. Its charge has a uniform background, and its forces no correction for that. Each run began with a rough one in PBEsol, from neutral atoms, whose mismatch in charge can set off a BRMIX warning there. The form and spin that it starts from were the lowest at this charge in HSE06, in a search of many sites, shapes and spins in our DFT code, on an earlier build, in which this charge is stable for some Fermi levels. That leaves out states whose carrier spreads into the host's bands. Such a search misses a lower form in about 4% of cases. r²SCAN relaxed that start, and moved the light atom (H#1) by ±0.02 Å along three axes. The other force constants began as the perfect supercell's in r²SCAN, with guessed springs for new bonds. Those that a local mode needs were then calculated, by further moves along it, until at least 95% of it lay along calculated moves. That analysis is by our own code. To compare methods, the screened hybrid HSE06 and the GGAs PBEsol and RPBE were each set to relax the defect in that cell, and to move it there along the highest of those modes, up to three (only the highest of a degenerate set), allowing for a small change in their shape. All keep that one lattice. Each method's own would change its values. A stretch's anharmonic levels solve Schrödinger's equation on r²SCAN's curve along that mode alone. That leaves out its coupling to bends, rotation and the neighbours' own motion, which matters most for H between two atoms or in a strong hydrogen bond. There is no dispersion term, spin–orbit coupling, temperature or zero-point expansion of the lattice.", "lab_check": "For modes of H, r²SCAN passed a check against 43 measured lines, mostly stretches, in Si, Ge, III–V and II–VI compounds and oxides. Taking the anharmonic fundamental where one is given, it was 3.3% off on average and 12% at worst, and its changes between defects in one host were 15% off, with the right sign in all 61 that were over 3%. Ten of those stretches have only a harmonic value, which was 5% too high on average. With the same anharmonic shifts, HSE06 was about 4% off (mostly too high), PBEsol 6% (mostly too low) and RPBE 3%. Over both H and heavier atoms, 45 isotope shifts were 4.6% off. Most of the measured lines were read in abstracts, reviews and tables, and no mode in a gap of the host's bands was among them.", "known_error": "In 95 defects in oxides, nitrides and other crystals with wide gaps, a cell of about twice this size changed local modes by 0.5% on average and 2.6% at most, but for one that relaxed otherwise. A 2×2×2 k-mesh changed those of about 120 defects by 0.2% on average and 3% at most. Harder PAW files at 950 eV changed 115 defects' modes by 0.5% on average and 7% at most. Moving every atom changed three defects' by at most 0.2%. A mode near a band's edge can count as local in one cell and not in another, and one can be missed if it's weakly localised, above all in a gap, or if it lies mostly on a displaced neighbour. Under 1,000 cm⁻¹ HSE06's values, which come from its forces, are now and then rough. ", "definitions": "A local mode here lies outside the perfect crystal's phonon bands (over 1% above their top, or in a gap and 2.5% clear of them), and has at least 30% of its kinetic energy on the light atoms and their neighbours. The defect's other atoms may have modes of their own, which are given apart, and only where they were calculated and lie over 2% above the bands. The point group is that of the atoms within about 3 Å of the defect, to 0.05 Å. Modes that it makes degenerate are given as one, at their mean, since the cell's shape and its k-points can split them, and can lower the point group too. Wavenumbers are harmonic unless they're called anharmonic, and are for each element's commonest isotope. Whether a mode shows in infrared absorption or Raman scattering isn't calculated. A light atom's force constants and own wavenumbers are with every other atom held, along its three principal axes, and aren't lines of a spectrum. Its quartiles are those of the wavenumbers among which its kinetic energy along that axis is shared once all atoms move. Inside the host's bands these are rough, since they rest mostly on the perfect crystal's force constants, and are no sharp lines. A small v is a vacancy.", "notes": ["In the search r²SCAN preferred a somewhat different structure, so in r²SCAN this one may be metastable."], "structure_in_r²SCAN": {"shape": "One H lies between the sites, with 1 N at 1.01 Å. One Ga lies on a 4-fold site of Al, with 4 N at 1.93 to 1.96 Å and 1 H at 2.39 Å. Those two atoms are 2.39 Å apart. Of the host's other atoms, these have drawn together: N–Al from 3.08 to 2.08 Å. Of the host's other atoms, these have drawn apart: Al–N from 1.90 to 2.98 Å.", "point_group": "Cs", "atoms_Å": {"H#1": "0.000 0.000 0.000", "N#2": "-0.008 -0.030 1.009", "Al#3": "-0.059 -0.066 -1.966", "Ga#4": "-1.649 -0.983 1.429", "N#5": "-0.057 1.761 -1.786"}, "largest_force_left_eV/Å": 0.007}, "electrons_in_r²SCAN": {"net_spin_μB": 0, "least_gap_within_one_spin_at_the_k_point_eV": 5.76, "energies_of_other_net_spins_above_it_unrelaxed_eV": {"2 μB": 5.72}}, "top_of_the_host's_phonon_bands_in_r²SCAN": "898 cm⁻¹, from the force constants of a perfect cell of 160 sites. Those lack the long-range field of the longest longitudinal optical waves, which may lie higher, or in a gap. Without that field a gap among the optical bands can also close, and a mode in it then isn't listed.", "local_modes": [{"r²SCAN_wavenumber_cm⁻¹": 3582, "degeneracy": 1, "lies": "299% above the host's phonon bands", "motion": "It mainly stretches N#2–H#1.", "shares_of_its_kinetic_energy": {"H#1": 0.94, "N#2": 0.06}, "moves_for_a_longest_of_1": {"H#1": "0.00 0.02 -1.00", "N#2": "0.00 0.00 0.07"}, "changes_of_bonds_with_those_moves": {"H#1–N#2": 1.07}, "direction_of_H#1's_move": "1° from the c axis", "isotopes_in_r²SCAN": [{"change": "D in place of H at H#1", "wavenumber_cm⁻¹": 2606, "shift_cm⁻¹": -976.9, "ratio_of_H's_to_D's": 1.375}, {"change": "¹⁵N in place of ¹⁴N at N#2", "wavenumber_cm⁻¹": 3576, "shift_cm⁻¹": -6.7}], "anharmonic_in_r²SCAN": {"fundamental_cm⁻¹": 3468, "change_from_the_harmonic_%": -3.2, "first_overtone_cm⁻¹": 6831, "fundamental_with_D_cm⁻¹": 2545, "ratio_of_H's_to_D's": 1.363, "change_in_N#2–H#1_in_Å_and_energy_in_eV": ["-0.255 2.632", "-0.127 0.475", "0.000 0.000", "0.127 0.281", "0.255 0.903", "0.382 1.687"]}, "by_method_cm⁻¹": {"r²SCAN": 3582, "HSE06": 3654, "PBEsol": 3474, "RPBE": 3532}, "methods'_range_as_%_of_their_mean": 5.1}], "light_atoms_in_r²SCAN": [{"atom": "H#1", "neighbours_Å": {"N#2": 1.01}, "nearest_N_O_or_F_that_it_faces": "N#5, at 2.51 Å from it and 3.32 Å from N#2, with an angle of 137° at the H", "principal_axes": [{"axis": "0.00 -0.02 1.00", "force_constant_eV/Å²": 44.9, "own_wavenumber_cm⁻¹": 3482, "quartiles_cm⁻¹": [3580, 3580, 3580]}, {"axis": "0.83 0.56 0.01", "force_constant_eV/Å²": 1.19, "own_wavenumber_cm⁻¹": 567, "quartiles_cm⁻¹": [500, 540, 660]}, {"axis": "-0.56 0.83 0.02", "force_constant_eV/Å²": 0.98, "own_wavenumber_cm⁻¹": 514, "quartiles_cm⁻¹": [310, 520, 600]}], "harmonic_zero_point_energy_saved_by_D_meV": 79}], "bonds_by_method_Å": {"H#1–N#2": {"r²SCAN": 1.01, "HSE06": 1.007, "PBEsol": 1.022, "RPBE": 1.015}, "H#1···N#5": {"r²SCAN": 2.509, "HSE06": 2.512, "PBEsol": 2.501, "RPBE": 2.494}}, "host_crystal": {"primitive_cell_Å": ["3.1071 0.0000 0.0000", "-1.5536 2.6908 0.0000", "0.0000 0.0000 4.9789"], "supercell_matrices": {"72 sites": [[-3, -1, -1], [3, 1, -1], [0, -3, 1]]}}, "run_times": ["r²SCAN relaxation, force constants and local modes, in VASP, in the small cell (73 atoms): 1,600 s on 16 vCPUs (AMD EPYC).", "HSE06 relaxation and displacements, in VASP, in the small cell (73 atoms): 725 s on 16 vCPUs (AMD EPYC).", "PBEsol relaxation and displacements, in VASP, in the small cell (73 atoms): 189 s on 16 vCPUs (AMD EPYC).", "RPBE relaxation and displacements, in VASP, in the small cell (73 atoms): 151 s on 16 vCPUs (Intel Xeon).", "r²SCAN single point at another spin, in VASP, in the small cell (73 atoms): 94 s on 16 vCPUs (AMD EPYC)."]}